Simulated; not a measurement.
{"formula": "VMnGa", "space_group": "P6_3/mmc", "property": "magnetic ground state among collinear orders", "method": {"name": "r²SCAN", "program": "dft", "known_error": "On metals of V to Ni other than oxides and halides in our tests, it told rightly whether a magnet has a net moment or is an antiferromagnet in 82 of 96, made strong magnets' net moments 14% too large on average, and gave moments to 13 of 22 that have no magnetic order. Its competing phases and elements may have used any of our builds. Put on one zero, their energies agreed within 0.13 meV per atom in nine of ten, but about one magnetic run in fifty ended in another state."}, "notes": ["The moments are spins alone, and a site's is that within a sphere whose radius is about 0.4 of its atom's shortest bond.", "The polarisation is averaged over about 0.1 eV.", "Moments that are too large can reverse the polarisation's sign, as they do in iron.", "In our tests r²SCAN made most magnetic metals' net moments too large, a few by over half. A weak moment can be several times too large, and even a large one may not be real.", "r²SCAN's large moments on V or Mn made several metals' volumes over 5% too large in our tests."], "caution": "Some of these results are doubtful; see the notes after them.", "structure": {"cell": {"a": 4.301, "c": 5.33}, "sites": [["V", "2a", 0, 0, 0], ["Mn", "2c", "1/3", "2/3", 0.25], ["Ga", "2d", "1/3", "2/3", 0.75]], "relaxed_in": "r²SCAN", "starting_structure": "a guess, made by putting other elements into a known structure and scaling its cell"}, "values": {"magnetic_order": "ferrimagnetic", "kind_of_order_is_decided_in_this_method": true, "net_moment_μB_per_formula_unit": 1.65, "magnetisation_T": 0.45, "site_moments_μB": {"V": -1.69, "Mn": 3.46}, "spin_polarisation_at_fermi_level_percent": 29, "list_of_orders": [{"order": "the ground state's order (spins opposed in none of the V–V pairs at 2.62 Å, all of the Mn–V pairs at 2.81 Å and none of the Mn–Mn pairs at 3.61 Å)", "energy_meV_per_magnetic_atom": 0}, {"order": "spins opposed in half of the V–V pairs at 2.62 Å, 3/4 of the Mn–V pairs at 2.81 Å and half of the Mn–Mn pairs at 3.61 Å", "energy_meV_per_magnetic_atom": 110}, {"order": "spins opposed in all of the V–V pairs at 2.62 Å, half of the Mn–V pairs at 2.81 Å and 1/3 of the Mn–Mn pairs at 3.61 Å", "energy_meV_per_magnetic_atom": 139}]}, "ground_state": {"method": "r²SCAN", "program": "dft", "energy_above_hull_meV_per_atom": 18}, "notes_on_the_results": {"notes": ["By their coarse meshes of k-points, the list's energies can be several meV off.", "Spins are parallel out to 2.67 Å, and opposed in all of the Mn–V pairs at 2.82 Å and in none of the Mn–Mn pairs at 3.64 Å.", "This is the lowest state found from ten collinear starts. The list's distances and energies, per V or Mn atom, are from rougher runs with fewer k-points, on the structure to which parallel spins first relaxed. Some spins of a parallel start turned over by themselves, so there is no relaxed parallel state to compare with. The list leaves out further states, from +169 up."]}}